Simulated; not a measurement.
{"subject": "a clean grain boundary", "material": "HfN (rock salt)", "boundary": "Σ51 (117)[1-10] symmetric tilt boundary", "method": "Plane-wave PAW DFT in our DFT code, at 0 K, without vibrations or spin–orbit coupling. The cell is a periodic bicrystal of 76 atoms, with two equivalent boundaries about 13 Å apart. r²SCAN relaxed its atoms (to 0.01 eV/Å, from a shaken start in place of the program's test for saddles) and its third vector, with the other two held at r²SCAN's bulk lattice. The boundary's energy is the bicrystal's excess over the perfect crystal, on the same k-points in the plane. The work of separation is the energy to part one boundary into two faces in the same repeat, so it has no plastic work and no larger reconstruction. The faces are as the cut leaves them, and may keep part of the boundary. r²SCAN relaxed the faces on a coarser mesh, and their energy is on the bicrystal's. The values in PBEsol and RPBE are single points on r²SCAN's structures, scaled evenly to each method's own bulk volume. The bicrystal's mesh has 96 k-points, a Gaussian smearing of 0.15 eV is extrapolated to none, and the smooth cutoff's middle is 510 eV in r²SCAN, 480 eV in PBEsol and 480 eV in RPBE. The search for lower electronic states was on for these energies.", "search": "Potentials only proposed the structures. 1,374 trials, many with annealing, varied the grains' slide and the boundary's number of atoms, in repeats of up to 2 coincidence cells, at the crystal's own composition. Most ran on the learned potential NEP89, and the learned potential PET-MAD ranked the best. The first two searches, which were independent, ended on the same energy. r²SCAN relaxed 3 candidates, and this is the lowest that ended soundly, or the simplest within 0.003 J/m² plus 0.7% of it. The cut is the weakest that the potential found among 54 flat and wavy ones, with the two weakest compared in r²SCAN.", "lab_check": "Our energies of conducting compounds' boundaries have no lab check, as we found no usable measurement.", "our_tests": "These are of samples from all our crystals. Of 62 boundaries searched again, about three times as long and from other seeds, 4 fell by 3 to 5% in energy and no other by over 1%. In 30, grains 1.7 times as thick changed the energy by 1.3% on average (at most 6.5%), and the excess volume by 0.03 Å (10% of its mean). Relaxing 13 again, with no symmetry and the program's own tolerances and test for saddles, left 12 within 0.5%, while one grain of the other transformed. On six, VASP's r²SCAN was within 3% of our DFT code's in the work of separation, and in the energy within 4%, or 0.003 J/m² for a twin of 0.02.", "doubts": ["Its work of separation is an upper bound, as a larger repeat or a further search may find a weaker cut.", "Some of these results are doubtful; see the notes after them."], "geometry": {"relation": "The upper grain is the lower one turned by 180° about the boundary's normal.", "disorientation_deg": 22.8, "lower_grain's_directions": {"x": "[1-10]", "y": "[77-2]"}, "r²SCAN_lattice_constants_A": [4.525, 4.525, 4.525], "in_series": ["symmetric tilt about [1-10], at 22.8° (the tilt angle, which is 0° on (001))"]}, "boundary_energy_J_m2": {"r²SCAN": 1.761, "PBEsol": 2.342, "RPBE": 1.56}, "r²SCAN_plain_faces": {"about": "r²SCAN relaxed the perfect crystal's slab, 14 Å thick or more and in its smallest repeat, at the flat cut on this plane that the potential found weakest. Where the grains' planes differ, it's the mean of their two slabs. The work to those faces is the work of that cleaving less the boundary's energy.", "work_of_cleaving_the_perfect_crystal_J_m2": 3.83, "work_of_separation_to_those_faces_J_m2": 2.07}, "r²SCAN_form": {"about": "A bond joins unlike atoms within 2.83 Å, so any between like atoms go uncounted. An atom is disturbed if its nearest shells, of twelve or more atoms, lie, as a root mean square, over a tenth of the shortest bond from their places in either grain. A hole's radius is the distance from its middle to the nearest nucleus. Counts are for one boundary.", "excess_volume_A3_per_A2": 0.97, "repeat_in_coincidence_cells": 1, "repeat's_area_A2": 36.6, "the_boundary's_plane_is": "no mirror or glide plane", "disturbed_atoms_per_nm2": 52.0, "net_bonds_missing_per_nm2": 24.6, "bonds_cut_in_separation_per_nm2": 10.9, "shortest_distances_A": {"bicrystal": {"Hf–Hf": 3.04, "Hf–N": 2.05, "N–N": 2.98}, "bulk": {"Hf–Hf": 3.2, "Hf–N": 2.26, "N–N": 3.2}}, "roomiest_hole's_radius_A": {"bicrystal": 2.31, "bulk": 1.96}}, "r²SCAN_sites": {"about": "The 12 most disturbed of the boundary's unlike sites, and then the bulk's.", "columns": ["element", "height_over_the_boundary_A", "in_each_repeat", "bonds", "shortest_bond_A", "mean_bond_A", "voronoi_volume_A3", "bader_charge_e"], "rows": [["Hf", 0.12, 1, 3, 2.05, 2.11, 17.7, 1.62], ["N", 1.77, 1, 4, 2.08, 2.12, 14.0, -1.83], ["N", -1.47, 1, 4, 2.05, 2.11, 13.8, -1.82], ["N", -0.63, 1, 4, 2.08, 2.16, 14.4, -1.85], ["Hf", 0.15, 1, 4, 2.17, 2.22, 14.5, 1.4], ["Hf", 0.31, 1, 5, 2.21, 2.32, 14.5, 1.85], ["Hf", 1.78, 1, 5, 2.13, 2.28, 13.9, 1.68], ["Hf", -1.5, 1, 5, 2.16, 2.27, 13.9, 1.76], ["N", 0.15, 1, 6, 2.27, 2.32, 12.5, -1.95], ["N", 3.6, 1, 5, 2.21, 2.22, 13.6, -1.9], ["Hf", 3.08, 1, 5, 2.23, 2.26, 14.3, 1.76], ["Hf", -2.69, 1, 6, 2.08, 2.24, 11.3, 2.29], ["Hf", "bulk", null, 6, 2.26, 2.26, 11.6, 2.02], ["N", "bulk", null, 6, 2.26, 2.26, 11.6, -2.02]]}, "r²SCAN_other_forms": [{"repeat_in_coincidence_cells": 1, "boundary_energy_J_m2": 1.97, "excess_volume_A3_per_A2": 0.73}, {"repeat_in_coincidence_cells": 1, "boundary_energy_J_m2": 1.973, "excess_volume_A3_per_A2": 0.66}], "r²SCAN_structure": {"about": "The relaxed bicrystal, in Cartesian Å. One boundary lies at z = 13.01, and the other at about 0.", "cell": [[3.2, 0.0, 0.0], [1.6, 11.426, 0.0], [0.0, 0.0, 26.011]], "atoms": ["Hf 1.60 7.96 0.12", "Hf 3.20 1.44 0.15", "N 1.60 3.04 0.15", "Hf 3.20 4.73 0.31", "N 1.60 9.28 1.77", "Hf 3.20 10.69 1.78", "N 3.20 0.95 2.26", "Hf 1.60 2.63 2.44", "N 3.20 4.14 2.77", "Hf 1.60 5.73 3.08", "N 3.20 7.23 3.60", "Hf 1.60 8.74 3.78", "N 3.20 10.35 4.11", "Hf 3.20 0.51 4.37", "N 1.60 2.08 4.70", "Hf 3.20 3.66 5.01", "N 1.60 5.22 5.25", "Hf 3.20 6.74 5.75", "N 1.60 8.34 6.03", "Hf 3.20 9.90 6.37", "N 3.20 0.05 6.64", "Hf 1.60 1.61 6.94", "N 3.20 3.17 7.26", "Hf 1.60 4.77 7.54", "N 3.20 6.30 8.02", "Hf 1.60 7.83 8.24", "N 3.20 9.41 8.60", "Hf 1.60 11.01 8.91", "N 1.60 1.16 9.20", "Hf 3.20 2.77 9.52", "N 1.60 4.31 9.73", "Hf 3.20 5.78 10.31", "N 1.60 7.37 10.46", "Hf 3.20 8.91 10.80", "N 1.60 10.53 11.03", "Hf 1.60 0.75 11.51", "N 3.20 2.19 11.53", "N 3.20 5.50 12.38", "Hf 3.20 3.47 13.13", "Hf 1.60 9.99 13.15", "N 3.20 8.38 13.15", "Hf 1.60 6.69 13.32", "N 3.20 2.15 14.77", "Hf 1.60 0.73 14.78", "N 1.60 10.47 15.27", "Hf 3.20 8.80 15.45", "N 1.60 7.29 15.78", "Hf 3.20 5.69 16.08", "N 1.60 4.20 16.60", "Hf 3.20 2.69 16.78", "N 1.60 1.08 17.12", "Hf 1.60 10.92 17.38", "N 3.20 9.34 17.70", "Hf 1.60 7.77 18.02", "N 3.20 6.21 18.25", "Hf 1.60 4.69 18.75", "N 3.20 3.08 19.03", "Hf 1.60 1.52 19.38", "N 1.60 11.38 19.64", "Hf 3.20 9.82 19.94", "N 1.60 8.25 20.26", "Hf 3.20 6.65 20.55", "N 1.60 5.13 21.02", "Hf 3.20 3.59 21.24", "N 1.60 2.02 21.61", "Hf 3.20 0.42 21.92", "N 3.20 10.26 22.20", "Hf 1.60 8.66 22.53", "N 3.20 7.11 22.74", "Hf 1.60 5.64 23.32", "N 3.20 4.06 23.46", "Hf 1.60 2.52 23.81", "N 3.20 0.89 24.04", "Hf 3.20 10.68 24.51", "N 1.60 9.23 24.54", "N 1.60 5.92 25.38"]}, "notes_on_the_results": {"doubts": ["The grains are distorted even in their middles (an atom's neighbours lie up to 0.14 Å from their places), so the two boundaries interact. ", "Its other forms may differ from it only in their grains' thickness.", "In r²SCAN, PBEsol and RPBE the cleaved cell is spin-polarised."]}, "run_times": ["search for the boundary's low forms, on the learned potential NEP89 (in LAMMPS) and the learned potential PET-MAD, 2 runs: 806 to 909 s each on 16 vCPUs (AMD EPYC).", "r²SCAN relaxation of the bulk, in our DFT code (2 atoms): 20 s on 16 vCPUs (AMD EPYC).", "r²SCAN relaxation of one form of the boundary, with single points of it and of the perfect crystal, in our DFT code, 3 runs (76 to 80 atoms): 387 to 631 s each on 16 vCPUs (AMD EPYC).", "r²SCAN single points of the bicrystal and the perfect crystal, in our DFT code, 3 runs (76 to 80 atoms): 1,153 to 1,371 s each on 16 vCPUs (AMD EPYC).", "search for the weakest cut, on the learned potential PET-MAD (76 atoms): 90 s on 16 vCPUs (AMD EPYC).", "r²SCAN relaxation and single point of the cleaved cell, in our DFT code, in which at least one calculation stopped for want of memory, 2 runs (76 atoms): 1,348 to 2,341 s each on 16 vCPUs (AMD EPYC).", "r²SCAN relaxation and single point of the cleaved cell, in our DFT code, 2 runs (76 atoms): 770 to 1,799 s each on 32 vCPUs (AMD EPYC).", "PBEsol relaxation of the bulk, in our DFT code (2 atoms): 17 s on 16 vCPUs (AMD EPYC).", "PBEsol single points of the bicrystal and the perfect crystal, in our DFT code (76 atoms): 414 s on 16 vCPUs (AMD EPYC).", "PBEsol single point of the cleaved cell, in our DFT code (76 atoms): 2,125 s on 16 vCPUs (AMD EPYC).", "RPBE relaxation of the bulk, in our DFT code (2 atoms): 18 s on 16 vCPUs (AMD EPYC).", "RPBE single points of the bicrystal and the perfect crystal, in our DFT code (76 atoms): 735 s on 16 vCPUs (AMD EPYC).", "RPBE single point of the cleaved cell, in our DFT code (76 atoms): 1,118 s on 16 vCPUs (AMD EPYC).", "search for the perfect crystal's weakest flat cut, on the learned potential PET-MAD (46 atoms): 27 s on 8 vCPUs (AMD EPYC).", "r²SCAN relaxation and single point of the cleaved cell, in our DFT code (46 atoms): 1,384 s on 16 vCPUs (Intel Xeon)."]}